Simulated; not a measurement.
{"series": "Thermal ALD on Rh(111) with (CH3)3CNH2", "what_changes": "the metal's precursor", "about": "These values are gathered from the members' own records, and the series may have further members that aren't given here. A pair of members is compared in the methods that have both. The methods disagree on it if two put it in opposite orders, each by more than any stated margin, and it's otherwise too close to tell if one is within that margin. Signs are counted likewise. A percentage is null where the mean size is within the margin. Agreement between methods doesn't show that they're right.", "quantities": [{"quantity": "the lowest temperature at which the film grows, limited or not, in K", "methods_and_checks": ["Our own mean-field simulations of thermal ALD on one face of the film, every 25 °C from 50 to 650 °C, with rate constants from plane-wave DFT: rev-vdW-DF2's structures and vibrations, and each functional's single points. Doses are 10 Pa of the precursor for 2 s and 100 Pa of each co-reactant for 10 s. optB88-vdW is close kin to rev-vdW-DF2, and RPBE has no dispersion, which can give a molecule a false barrier to landing. The model has only the film's own surface and buries free carbon only where a quantity says so, so it can miss the decomposition that ends a real window. It assumes that by-products never return, so that an uphill cycle can run, that a dose of Si or B limits itself, and that just one layer of a compound film can react in a cycle, and mixes freely. It also assumes that H and a co-reactant's own species don't crowd the precursor's, though in DFT's layers they do. Many windows rest on that, so a note gives rev-vdW-DF2's value with shared crowding where it differs. Each cycle has its own list of steps, whose choice can change a carbon-bearing precursor's growth hundreds of times, and decide whether there is any. A full layer can jam, since a step's products need their whole size in it, which can give a false lack of growth. Growth can be very sensitive to those sizes: making one residue 7% smaller cut one cycle's a hundredfold, and giving fragments that differ only in H their own sizes, in place of one, moved some onsets by over 200 K, in several functionals alike. Growth counts as the film's where it's near its composition, the precursor doesn't go on depositing with its residues, and no one foreign solid stays favoured, with over one atom a nm² of its foreign elements on the face, through all the doses (in unlimited growth, the precursor's) of the last cycle, or of most of the last ones where they swing. One usually is after some dose, so a real film may be impure. Growth doesn't count as self-limited where a longer dose of the precursor, or of a co-reactant with Al or Zn, was found to raise the deposit steeply, to several layers. All four functionals put every checked deposition from a halide, a carbonyl or RuO4 too far uphill, by about half of its enthalpy's mean size, so a lack of growth, or etching, may be false even where they agree. This model missed our pass mark against published processes (70% of each outcome right, and temperatures within 50 K, better than guessing their median and 75% in order). So did an earlier version, whose cases guided its changes. It ran at its own doses, on flat faces, and is fitted to no case, but wasn't built blind to any. Growth counted, self-limited or not, at any temperature that the paper tried, unless one foreign solid stayed favoured. The figures are rev-vdW-DF2's. Its new cases are too few for a pass. Of 6 processes that grew the metal, it grew it in 3, but all of those are just old cases with one more dose. In 6 that grew an oxide or a nitride, it grew no metal, but nothing else either. For 7 precursors, its temperatures of decomposition were a mean 219 K from the published ones (42% of the absolute temperature; +162 K with its sign), or 120 K (23%; +40 K) if their carbon can become graphite, against 85 K for guessing their median. Many of the published ones are only upper bounds, and one is disputed. On the old cases, which are no test of the changes, it grew the metal in 19 of the 24 that did (RPBE in 4, and rev-vdW-DF2 in 2 if every adsorbate crowds every other), and wrongly in 3 of the 11 that didn't. It was off by 78 K (16%; +58 K) in 18 lowest reported temperatures of growth, against 47 K for guessing, and by 267 K (50%; +255 K) in 8 of decomposition, or 126 K (24%; +37 K) with graphite, against 86 K. Temperatures outside 50 to 650 °C count as those ends, and without graphite 9 of the 15 precursors didn't decompose below 650 °C. Most of the processes that grew the metal burn the ligands of Ru, Rh or Ir, and none confirms the model's growth from a chloride, or of a silicide or an aluminide. The model also missed our pass mark on published processes for Co, Cu, Ni, Pt, W and four nitrides, with no silicide or aluminide among them. They were listed beforehand, but the model was then changed after runs on closely related cycles, and a few weren't calculated. In rev-vdW-DF2 it grew the metal in 13 of 15 that did (7 if every adsorbate crowds every other, and 4 in RPBE), though two of those were only a Cu precursor's own decomposition. The count stayed at 13 until more of nitrogen's steps were added, which made it 14, but that came after these results had been seen, so the gain is no test. It grew the metal in just 2 of 12 more that had been set aside as poorer tests. It grew a conducting nitride in 2 of 10 that did, and only from 450 °C. Of 28 that gave an oxide, another nitride or nothing, it wrongly grew the conductor in 11 (4 with that crowding), and nothing in 14. With O₂ or O₃ as the only co-reactant, all 12 processes of Co, Cu, Ni and W really gave oxides, but it gave the metal in 7. It was off by a mean 122 K (23% of the absolute temperature; +89 K with its sign) in 11 lowest reported temperatures of growth, most of all on the nitrides, against 79 K for guessing their median. In 11 temperatures of decomposition, many only bounds and none on Cu or Ni, it was off by 264 K (51%; +264 K), or 135 K (26%; +84 K) with graphite, against 66 K. Those figures count as 650 °C the 2 that didn't grow below that, and the 7 that didn't decompose (1 with graphite)."], "members": [{"member": "Rh(C2H4)2(acac)", "note": "None up to 923 K in rev-vdW-DF2, r²SCAN+rVV10, optB88-vdW and RPBE. The cycles already deposit from 698 K in optB88-vdW (solid C), and only the favouring of that solid keeps this from counting. How much of it would form wasn't calculated. The precursor's carbon has no sink in the model's main runs, so any that stays shuts the face, and limits the growth by assumption. A lack of deposition by the precursor alone, or a window's upper end, is therefore no sign that it's stable. In the other limit, if its carbon can also become graphite with no barrier, which may be too easy, the precursor alone first goes on depositing at 150 °C in rev-vdW-DF2. Only bare C atoms and chains become graphite, so any other fragments can jam the face, and delay that by over 100 K."}, {"member": "Rh(C2H4)2Cp", "note": "None up to 923 K in rev-vdW-DF2, r²SCAN+rVV10, optB88-vdW and RPBE. The cycles already deposit from 923 K in optB88-vdW (solid C), and only the favouring of that solid keeps this from counting. How much of it would form wasn't calculated. The precursor's carbon has no sink in the model's main runs, so any that stays shuts the face, and limits the growth by assumption. A lack of deposition by the precursor alone, or a window's upper end, is therefore no sign that it's stable. In the other limit, if its carbon can also become graphite with no barrier, which may be too easy, the precursor alone first goes on depositing at 350 °C in rev-vdW-DF2. Only bare C atoms and chains become graphite, so any other fragments can jam the face, and delay that by over 100 K."}, {"member": "Rh(CH2CHCH2)(CO)2", "note": "None up to 923 K in rev-vdW-DF2, r²SCAN+rVV10, optB88-vdW and RPBE. The cycles already deposit from 498 K in rev-vdW-DF2 (solid C), 498 K in r²SCAN+rVV10 (solid C), 473 K in optB88-vdW (solid C) and 473 K in RPBE (solid C), and only the favouring of that solid keeps this from counting. How much of it would form wasn't calculated. The precursor's carbon has no sink in the model's main runs, so any that stays shuts the face, and limits the growth by assumption. A lack of deposition by the precursor alone, or a window's upper end, is therefore no sign that it's stable. In the other limit, if its carbon can also become graphite with no barrier, which may be too easy, the precursor alone first goes on depositing at 200 °C in rev-vdW-DF2. Only bare C atoms and chains become graphite, so any other fragments can jam the face, and delay that by over 100 K."}, {"member": "Rh(CH2CHCH2)3", "note": "None up to 923 K in rev-vdW-DF2, r²SCAN+rVV10, optB88-vdW and RPBE. The cycles already deposit from 673 K in rev-vdW-DF2 (solid C), 698 K in r²SCAN+rVV10 (solid C) and 573 K in optB88-vdW (solid C), and only the favouring of that solid keeps this from counting. How much of it would form wasn't calculated. As the precursor lands, a ligand already lets go of much of its hold on the metal, so its binding includes that, and its first barriers aren't those of the whole molecule. Whether a search finds such a form is partly chance, and can make similar precursors' binding differ by over 2 eV. The precursor's carbon has no sink in the model's main runs, so any that stays shuts the face, and limits the growth by assumption. A lack of deposition by the precursor alone, or a window's upper end, is therefore no sign that it's stable. In the other limit, if its carbon can also become graphite with no barrier, which may be too easy, the precursor alone first goes on depositing at 175 °C in rev-vdW-DF2. Only bare C atoms and chains become graphite, so any other fragments can jam the face, and delay that by over 100 K."}, {"member": "Rh(CH2CHCHCH2)Cp", "note": "None up to 923 K in rev-vdW-DF2, r²SCAN+rVV10, optB88-vdW and RPBE. The cycles already deposit from 798 K in rev-vdW-DF2 (solid C), 823 K in r²SCAN+rVV10 (solid C) and 773 K in optB88-vdW (solid C), and only the favouring of that solid keeps this from counting. How much of it would form wasn't calculated. As the precursor lands, a ligand already lets go of much of its hold on the metal, so its binding includes that, and its first barriers aren't those of the whole molecule. Whether a search finds such a form is partly chance, and can make similar precursors' binding differ by over 2 eV. The precursor's carbon has no sink in the model's main runs, so any that stays shuts the face, and limits the growth by assumption. A lack of deposition by the precursor alone, or a window's upper end, is therefore no sign that it's stable. In the other limit, if its carbon can also become graphite with no barrier, which may be too easy, the precursor alone first goes on depositing at 450 °C in rev-vdW-DF2. Only bare C atoms and chains become graphite, so any other fragments can jam the face, and delay that by over 100 K."}, {"member": "Rh(EtCp)(CO)2", "note": "None up to 923 K in rev-vdW-DF2, r²SCAN+rVV10, optB88-vdW and RPBE. The cycles already deposit from 773 K in rev-vdW-DF2 (solid C), 823 K in r²SCAN+rVV10 (solid C), 598 K in optB88-vdW (solid C) and 348 K in RPBE (solid C), and only the favouring of that solid keeps this from counting. How much of it would form wasn't calculated. The precursor's carbon has no sink in the model's main runs, so any that stays shuts the face, and limits the growth by assumption. A lack of deposition by the precursor alone, or a window's upper end, is therefore no sign that it's stable. In the other limit, if its carbon can also become graphite with no barrier, which may be too easy, the precursor alone first goes on depositing at 325 °C in rev-vdW-DF2. Only bare C atoms and chains become graphite, so any other fragments can jam the face, and delay that by over 100 K. Growth counts as self-limited at 125 °C in RPBE, though it's unlimited at a lower temperature. Only thresholds tell the two apart, so it may still rise in step with the dose."}, {"member": "Rh(EtCp)(chd)", "note": "None up to 923 K in rev-vdW-DF2, r²SCAN+rVV10, optB88-vdW and RPBE. The precursor's carbon has no sink in the model's main runs, so any that stays shuts the face, and limits the growth by assumption. A lack of deposition by the precursor alone, or a window's upper end, is therefore no sign that it's stable. In the other limit, if its carbon can also become graphite with no barrier, which may be too easy, the precursor alone first goes on depositing at 325 °C in rev-vdW-DF2. Only bare C atoms and chains become graphite, so any other fragments can jam the face, and delay that by over 100 K."}, {"member": "Rh(EtCp)(cod)", "note": "None up to 923 K in rev-vdW-DF2, r²SCAN+rVV10, optB88-vdW and RPBE. The precursor's carbon has no sink in the model's main runs, so any that stays shuts the face, and limits the growth by assumption. A lack of deposition by the precursor alone, or a window's upper end, is therefore no sign that it's stable. In the other limit, if its carbon can also become graphite with no barrier, which may be too easy, the precursor alone first goes on depositing at 325 °C in rev-vdW-DF2. Only bare C atoms and chains become graphite, so any other fragments can jam the face, and delay that by over 100 K."}, {"member": "Rh(Me-amd)(CO)2", "note": "None up to 923 K in rev-vdW-DF2, r²SCAN+rVV10 and optB88-vdW. The cycles already deposit from 548 K in rev-vdW-DF2 (solid C), 623 K in r²SCAN+rVV10 (solid C) and 523 K in optB88-vdW (solid C), and only the favouring of that solid keeps this from counting. How much of it would form wasn't calculated. The precursor's carbon has no sink in the model's main runs, so any that stays shuts the face, and limits the growth by assumption. A lack of deposition by the precursor alone, or a window's upper end, is therefore no sign that it's stable. In the other limit, if its carbon can also become graphite with no barrier, which may be too easy, the precursor alone first goes on depositing at 275 °C in rev-vdW-DF2. Only bare C atoms and chains become graphite, so any other fragments can jam the face, and delay that by over 100 K. Growth counts as self-limited at 150 to 375 °C in RPBE, though it's unlimited at a lower temperature. Only thresholds tell the two apart, so it may still rise in step with the dose.", "RPBE": 348.0}, {"member": "Rh(MeCp)(chd)", "note": "None up to 923 K in rev-vdW-DF2, r²SCAN+rVV10, optB88-vdW and RPBE. The cycles already deposit from 848 K in optB88-vdW (solid C), and only the favouring of that solid keeps this from counting. How much of it would form wasn't calculated. The precursor's carbon has no sink in the model's main runs, so any that stays shuts the face, and limits the growth by assumption. A lack of deposition by the precursor alone, or a window's upper end, is therefore no sign that it's stable. In the other limit, if its carbon can also become graphite with no barrier, which may be too easy, the precursor alone first goes on depositing at 375 °C in rev-vdW-DF2. Only bare C atoms and chains become graphite, so any other fragments can jam the face, and delay that by over 100 K."}, {"member": "Rh(acac)(CO)2", "note": "None up to 923 K in rev-vdW-DF2, r²SCAN+rVV10, optB88-vdW and RPBE. The cycles already deposit from 598 K in rev-vdW-DF2 (solid C), 623 K in r²SCAN+rVV10 (solid C) and 548 K in optB88-vdW (solid C), and only the favouring of that solid keeps this from counting. How much of it would form wasn't calculated. The precursor's carbon has no sink in the model's main runs, so any that stays shuts the face, and limits the growth by assumption. A lack of deposition by the precursor alone, or a window's upper end, is therefore no sign that it's stable. In the other limit, if its carbon can also become graphite with no barrier, which may be too easy, the precursor alone first goes on depositing at 150 °C in rev-vdW-DF2. Only bare C atoms and chains become graphite, so any other fragments can jam the face, and delay that by over 100 K."}, {"member": "Rh(acac)(cod)", "note": "None up to 923 K in rev-vdW-DF2, r²SCAN+rVV10, optB88-vdW and RPBE. The precursor's carbon has no sink in the model's main runs, so any that stays shuts the face, and limits the growth by assumption. A lack of deposition by the precursor alone, or a window's upper end, is therefore no sign that it's stable. In the other limit, if its carbon can also become graphite with no barrier, which may be too easy, the precursor alone first goes on depositing at 375 °C in rev-vdW-DF2. Only bare C atoms and chains become graphite, so any other fragments can jam the face, and delay that by over 100 K."}, {"member": "Rh(acac)3", "note": "None up to 923 K in rev-vdW-DF2, r²SCAN+rVV10, optB88-vdW and RPBE. The precursor's carbon has no sink in the model's main runs, so any that stays shuts the face, and limits the growth by assumption. A lack of deposition by the precursor alone, or a window's upper end, is therefore no sign that it's stable. In the other limit, if its carbon can also become graphite with no barrier, which may be too easy, the precursor alone first goes on depositing at 225 °C in rev-vdW-DF2. Only bare C atoms and chains become graphite, so any other fragments can jam the face, and delay that by over 100 K."}, {"member": "Rh(cod)Cp", "note": "None up to 923 K in rev-vdW-DF2, r²SCAN+rVV10, optB88-vdW and RPBE. The precursor's carbon has no sink in the model's main runs, so any that stays shuts the face, and limits the growth by assumption. A lack of deposition by the precursor alone, or a window's upper end, is therefore no sign that it's stable. In the other limit, if its carbon can also become graphite with no barrier, which may be too easy, the precursor alone first goes on depositing at 375 °C in rev-vdW-DF2. Only bare C atoms and chains become graphite, so any other fragments can jam the face, and delay that by over 100 K."}, {"member": "Rh(hfac)(CO)2", "note": "None up to 923 K in rev-vdW-DF2, r²SCAN+rVV10, optB88-vdW and RPBE. The cycles already deposit from 923 K in rev-vdW-DF2 (solid C) and 823 K in optB88-vdW (solid C), and only the favouring of that solid keeps this from counting. How much of it would form wasn't calculated. The precursor's carbon has no sink in the model's main runs, so any that stays shuts the face, and limits the growth by assumption. A lack of deposition by the precursor alone, or a window's upper end, is therefore no sign that it's stable. In the other limit, if its carbon can also become graphite with no barrier, which may be too easy, the precursor alone still stops up to 650 °C in rev-vdW-DF2. Other residues, or fragments that don't reach bare C, can still shut the face, so that is no sign of stability either."}, {"member": "RhCl3", "note": "In rev-vdW-DF2, if it is as volatile as RhI3, RhCl3's dose is over 10,000 times its vapour pressure at 50 to 575 °C, so it would probably just condense there. The model doesn't let it, so any growth there may be false.", "rev-vdW-DF2": 498.0, "r²SCAN+rVV10": 548.0, "optB88-vdW": 523.0, "RPBE": 423.0}, {"member": "RhCp(CO)2", "note": "None up to 923 K in rev-vdW-DF2, r²SCAN+rVV10, optB88-vdW and RPBE. The cycles already deposit from 923 K in rev-vdW-DF2 (solid C) and 898 K in optB88-vdW (solid C), and only the favouring of that solid keeps this from counting. How much of it would form wasn't calculated. The precursor's carbon has no sink in the model's main runs, so any that stays shuts the face, and limits the growth by assumption. A lack of deposition by the precursor alone, or a window's upper end, is therefore no sign that it's stable. In the other limit, if its carbon can also become graphite with no barrier, which may be too easy, the precursor alone first goes on depositing at 400 °C in rev-vdW-DF2. Only bare C atoms and chains become graphite, so any other fragments can jam the face, and delay that by over 100 K."}, {"member": "RhF6", "note": "None up to 923 K in rev-vdW-DF2, r²SCAN+rVV10, optB88-vdW and RPBE. RhF4 or RhF5 leaves as fast as its vapour pressure in the model allows at 100 °C in rev-vdW-DF2; 150 °C in r²SCAN+rVV10; 150 °C in optB88-vdW. That rate is an upper bound, and the pressure can be several powers of ten off, so any etching, onset or end of growth there is unsure. Up to 400 °C the film is etched as RhF4 in only some functionals (325 to 375 °C in RPBE), so that may be their error. Up to 400 °C the film is etched as RhF5 in only some functionals (400 °C in RPBE), so that may be their error. Near or below the simulated amounts of F*, DFT's layers rebuild the face or react, so their saturation is unsure, and a real face may go on reacting."}, {"member": "RhH(CO)4", "note": "None up to 923 K in optB88-vdW. Perhaps lower in rev-vdW-DF2 and RPBE. How much of it would form wasn't calculated. The precursor's carbon has no sink in the model's main runs, so any that stays shuts the face, and limits the growth by assumption. A lack of deposition by the precursor alone, or a window's upper end, is therefore no sign that it's stable. In the other limit, if its carbon can also become graphite with no barrier, which may be too easy, the precursor alone first goes on depositing at 75 °C in rev-vdW-DF2. Only bare C atoms and chains become graphite, so any other fragments can jam the face, and delay that by over 100 K."}, {"member": "RhH(PF3)4", "note": "None up to 923 K in rev-vdW-DF2, r²SCAN+rVV10, optB88-vdW and RPBE."}, {"member": "[RhCl(CO)2]2", "note": "The precursor's carbon has no sink in the model's main runs, so any that stays shuts the face, and limits the growth by assumption. A lack of deposition by the precursor alone, or a window's upper end, is therefore no sign that it's stable. In the other limit, if its carbon can also become graphite with no barrier, which may be too easy, the precursor alone first goes on depositing at 250 °C in rev-vdW-DF2. Only bare C atoms and chains become graphite, so any other fragments can jam the face, and delay that by over 100 K. RhCl3 (which is assumed to be as volatile as RhI3) leaves as fast as its vapour pressure in the model allows at 475 to 650 °C in rev-vdW-DF2; 550 to 650 °C in r²SCAN+rVV10; 525 to 650 °C in optB88-vdW. That rate is an upper bound, and the pressure can be several powers of ten off, so any etching, onset or end of growth there is unsure. At 250 °C in rev-vdW-DF2; 300 to 325 °C in r²SCAN+rVV10; 250 to 275 °C in optB88-vdW the face grows under a layer of RhCl3*, whose volatility is assumed and whose size is rough, so that growth may be false.", "rev-vdW-DF2": 523.0, "r²SCAN+rVV10": 573.0, "optB88-vdW": 523.0, "RPBE": 423.0}, {"member": "[RhCl(PF3)2]2", "note": "RhCl3 (which is assumed to be as volatile as RhI3) leaves as fast as its vapour pressure in the model allows at 550 to 625 °C in r²SCAN+rVV10; 525 °C in optB88-vdW. That rate is an upper bound, and the pressure can be several powers of ten off, so any etching, onset or end of growth there is unsure. ", "rev-vdW-DF2": 623.0, "r²SCAN+rVV10": 673.0, "optB88-vdW": 623.0, "RPBE": 548.0}]}, {"quantity": "the lowest temperature at which the precursor by itself goes on depositing its metal, or a carbide, nitride, oxide or phosphide of it, in K", "methods_and_checks": ["Our own mean-field simulations of thermal ALD on one face of the film, every 25 °C from 50 to 650 °C, with rate constants from plane-wave DFT: rev-vdW-DF2's structures and vibrations, and each functional's single points. Doses are 10 Pa of the precursor for 2 s and 100 Pa of each co-reactant for 10 s. optB88-vdW is close kin to rev-vdW-DF2, and RPBE has no dispersion, which can give a molecule a false barrier to landing. The model has only the film's own surface and buries free carbon only where a quantity says so, so it can miss the decomposition that ends a real window. It assumes that by-products never return, so that an uphill cycle can run, that a dose of Si or B limits itself, and that just one layer of a compound film can react in a cycle, and mixes freely. It also assumes that H and a co-reactant's own species don't crowd the precursor's, though in DFT's layers they do. Many windows rest on that, so a note gives rev-vdW-DF2's value with shared crowding where it differs. Each cycle has its own list of steps, whose choice can change a carbon-bearing precursor's growth hundreds of times, and decide whether there is any. A full layer can jam, since a step's products need their whole size in it, which can give a false lack of growth. Growth can be very sensitive to those sizes: making one residue 7% smaller cut one cycle's a hundredfold, and giving fragments that differ only in H their own sizes, in place of one, moved some onsets by over 200 K, in several functionals alike. Growth counts as the film's where it's near its composition, the precursor doesn't go on depositing with its residues, and no one foreign solid stays favoured, with over one atom a nm² of its foreign elements on the face, through all the doses (in unlimited growth, the precursor's) of the last cycle, or of most of the last ones where they swing. One usually is after some dose, so a real film may be impure. Growth doesn't count as self-limited where a longer dose of the precursor, or of a co-reactant with Al or Zn, was found to raise the deposit steeply, to several layers. All four functionals put every checked deposition from a halide, a carbonyl or RuO4 too far uphill, by about half of its enthalpy's mean size, so a lack of growth, or etching, may be false even where they agree. This model missed our pass mark against published processes (70% of each outcome right, and temperatures within 50 K, better than guessing their median and 75% in order). So did an earlier version, whose cases guided its changes. It ran at its own doses, on flat faces, and is fitted to no case, but wasn't built blind to any. Growth counted, self-limited or not, at any temperature that the paper tried, unless one foreign solid stayed favoured. The figures are rev-vdW-DF2's. Its new cases are too few for a pass. Of 6 processes that grew the metal, it grew it in 3, but all of those are just old cases with one more dose. In 6 that grew an oxide or a nitride, it grew no metal, but nothing else either. For 7 precursors, its temperatures of decomposition were a mean 219 K from the published ones (42% of the absolute temperature; +162 K with its sign), or 120 K (23%; +40 K) if their carbon can become graphite, against 85 K for guessing their median. Many of the published ones are only upper bounds, and one is disputed. On the old cases, which are no test of the changes, it grew the metal in 19 of the 24 that did (RPBE in 4, and rev-vdW-DF2 in 2 if every adsorbate crowds every other), and wrongly in 3 of the 11 that didn't. It was off by 78 K (16%; +58 K) in 18 lowest reported temperatures of growth, against 47 K for guessing, and by 267 K (50%; +255 K) in 8 of decomposition, or 126 K (24%; +37 K) with graphite, against 86 K. Temperatures outside 50 to 650 °C count as those ends, and without graphite 9 of the 15 precursors didn't decompose below 650 °C. Most of the processes that grew the metal burn the ligands of Ru, Rh or Ir, and none confirms the model's growth from a chloride, or of a silicide or an aluminide. The model also missed our pass mark on published processes for Co, Cu, Ni, Pt, W and four nitrides, with no silicide or aluminide among them. They were listed beforehand, but the model was then changed after runs on closely related cycles, and a few weren't calculated. In rev-vdW-DF2 it grew the metal in 13 of 15 that did (7 if every adsorbate crowds every other, and 4 in RPBE), though two of those were only a Cu precursor's own decomposition. The count stayed at 13 until more of nitrogen's steps were added, which made it 14, but that came after these results had been seen, so the gain is no test. It grew the metal in just 2 of 12 more that had been set aside as poorer tests. It grew a conducting nitride in 2 of 10 that did, and only from 450 °C. Of 28 that gave an oxide, another nitride or nothing, it wrongly grew the conductor in 11 (4 with that crowding), and nothing in 14. With O₂ or O₃ as the only co-reactant, all 12 processes of Co, Cu, Ni and W really gave oxides, but it gave the metal in 7. It was off by a mean 122 K (23% of the absolute temperature; +89 K with its sign) in 11 lowest reported temperatures of growth, most of all on the nitrides, against 79 K for guessing their median. In 11 temperatures of decomposition, many only bounds and none on Cu or Ni, it was off by 264 K (51%; +264 K), or 135 K (26%; +84 K) with graphite, against 66 K. Those figures count as 650 °C the 2 that didn't grow below that, and the 7 that didn't decompose (1 with graphite)."], "members": [{"member": "Rh(C2H4)2(acac)", "note": "No temperature can be given in rev-vdW-DF2, r²SCAN+rVV10, optB88-vdW and RPBE. The precursor's carbon has no sink in the model's main runs, so any that stays shuts the face, and limits the growth by assumption. A lack of deposition by the precursor alone, or a window's upper end, is therefore no sign that it's stable. In the other limit, if its carbon can also become graphite with no barrier, which may be too easy, the precursor alone first goes on depositing at 150 °C in rev-vdW-DF2. Only bare C atoms and chains become graphite, so any other fragments can jam the face, and delay that by over 100 K."}, {"member": "Rh(C2H4)2Cp", "note": "No temperature can be given in rev-vdW-DF2, r²SCAN+rVV10, optB88-vdW and RPBE. The precursor's carbon has no sink in the model's main runs, so any that stays shuts the face, and limits the growth by assumption. A lack of deposition by the precursor alone, or a window's upper end, is therefore no sign that it's stable. In the other limit, if its carbon can also become graphite with no barrier, which may be too easy, the precursor alone first goes on depositing at 350 °C in rev-vdW-DF2. Only bare C atoms and chains become graphite, so any other fragments can jam the face, and delay that by over 100 K."}, {"member": "Rh(CH2CHCH2)(CO)2", "note": "With shared crowding, 473 K. The precursor's carbon has no sink in the model's main runs, so any that stays shuts the face, and limits the growth by assumption. A lack of deposition by the precursor alone, or a window's upper end, is therefore no sign that it's stable. In the other limit, if its carbon can also become graphite with no barrier, which may be too easy, the precursor alone first goes on depositing at 200 °C in rev-vdW-DF2. Only bare C atoms and chains become graphite, so any other fragments can jam the face, and delay that by over 100 K.", "rev-vdW-DF2": 498.0, "r²SCAN+rVV10": 498.0, "optB88-vdW": 473.0, "RPBE": 473.0}, {"member": "Rh(CH2CHCH2)3", "note": "No temperature can be given in RPBE. With shared crowding, 698 K. As the precursor lands, a ligand already lets go of much of its hold on the metal, so its binding includes that, and its first barriers aren't those of the whole molecule. Whether a search finds such a form is partly chance, and can make similar precursors' binding differ by over 2 eV. The precursor's carbon has no sink in the model's main runs, so any that stays shuts the face, and limits the growth by assumption. A lack of deposition by the precursor alone, or a window's upper end, is therefore no sign that it's stable. In the other limit, if its carbon can also become graphite with no barrier, which may be too easy, the precursor alone first goes on depositing at 175 °C in rev-vdW-DF2. Only bare C atoms and chains become graphite, so any other fragments can jam the face, and delay that by over 100 K.", "rev-vdW-DF2": 673.0, "r²SCAN+rVV10": 698.0, "optB88-vdW": 573.0}, {"member": "Rh(CH2CHCHCH2)Cp", "note": "No temperature can be given in RPBE. As the precursor lands, a ligand already lets go of much of its hold on the metal, so its binding includes that, and its first barriers aren't those of the whole molecule. Whether a search finds such a form is partly chance, and can make similar precursors' binding differ by over 2 eV. The precursor's carbon has no sink in the model's main runs, so any that stays shuts the face, and limits the growth by assumption. A lack of deposition by the precursor alone, or a window's upper end, is therefore no sign that it's stable. In the other limit, if its carbon can also become graphite with no barrier, which may be too easy, the precursor alone first goes on depositing at 450 °C in rev-vdW-DF2. Only bare C atoms and chains become graphite, so any other fragments can jam the face, and delay that by over 100 K.", "rev-vdW-DF2": 823.0, "r²SCAN+rVV10": 848.0, "optB88-vdW": 798.0}, {"member": "Rh(EtCp)(CO)2", "note": "With shared crowding, 673 K. The precursor's carbon has no sink in the model's main runs, so any that stays shuts the face, and limits the growth by assumption. A lack of deposition by the precursor alone, or a window's upper end, is therefore no sign that it's stable. In the other limit, if its carbon can also become graphite with no barrier, which may be too easy, the precursor alone first goes on depositing at 325 °C in rev-vdW-DF2. Only bare C atoms and chains become graphite, so any other fragments can jam the face, and delay that by over 100 K.", "rev-vdW-DF2": 773.0, "r²SCAN+rVV10": 823.0, "optB88-vdW": 673.0, "RPBE": 348.0}, {"member": "Rh(EtCp)(chd)", "note": "No temperature can be given in rev-vdW-DF2, r²SCAN+rVV10, optB88-vdW and RPBE. The precursor's carbon has no sink in the model's main runs, so any that stays shuts the face, and limits the growth by assumption. A lack of deposition by the precursor alone, or a window's upper end, is therefore no sign that it's stable. In the other limit, if its carbon can also become graphite with no barrier, which may be too easy, the precursor alone first goes on depositing at 325 °C in rev-vdW-DF2. Only bare C atoms and chains become graphite, so any other fragments can jam the face, and delay that by over 100 K."}, {"member": "Rh(EtCp)(cod)", "note": "No temperature can be given in rev-vdW-DF2, r²SCAN+rVV10, optB88-vdW and RPBE. The precursor's carbon has no sink in the model's main runs, so any that stays shuts the face, and limits the growth by assumption. A lack of deposition by the precursor alone, or a window's upper end, is therefore no sign that it's stable. In the other limit, if its carbon can also become graphite with no barrier, which may be too easy, the precursor alone first goes on depositing at 325 °C in rev-vdW-DF2. Only bare C atoms and chains become graphite, so any other fragments can jam the face, and delay that by over 100 K."}, {"member": "Rh(Me-amd)(CO)2", "note": "The precursor's carbon has no sink in the model's main runs, so any that stays shuts the face, and limits the growth by assumption. A lack of deposition by the precursor alone, or a window's upper end, is therefore no sign that it's stable. In the other limit, if its carbon can also become graphite with no barrier, which may be too easy, the precursor alone first goes on depositing at 275 °C in rev-vdW-DF2. Only bare C atoms and chains become graphite, so any other fragments can jam the face, and delay that by over 100 K.", "rev-vdW-DF2": 548.0, "r²SCAN+rVV10": 573.0, "optB88-vdW": 548.0}, {"member": "Rh(MeCp)(chd)", "note": "No temperature can be given in rev-vdW-DF2, r²SCAN+rVV10 and RPBE. The precursor's carbon has no sink in the model's main runs, so any that stays shuts the face, and limits the growth by assumption. A lack of deposition by the precursor alone, or a window's upper end, is therefore no sign that it's stable. In the other limit, if its carbon can also become graphite with no barrier, which may be too easy, the precursor alone first goes on depositing at 375 °C in rev-vdW-DF2. Only bare C atoms and chains become graphite, so any other fragments can jam the face, and delay that by over 100 K.", "optB88-vdW": 848.0}, {"member": "Rh(acac)(CO)2", "note": "No temperature can be given in RPBE. The precursor's carbon has no sink in the model's main runs, so any that stays shuts the face, and limits the growth by assumption. A lack of deposition by the precursor alone, or a window's upper end, is therefore no sign that it's stable. In the other limit, if its carbon can also become graphite with no barrier, which may be too easy, the precursor alone first goes on depositing at 150 °C in rev-vdW-DF2. Only bare C atoms and chains become graphite, so any other fragments can jam the face, and delay that by over 100 K.", "rev-vdW-DF2": 523.0, "r²SCAN+rVV10": 548.0, "optB88-vdW": 473.0}, {"member": "Rh(acac)(cod)", "note": "No temperature can be given in rev-vdW-DF2, r²SCAN+rVV10, optB88-vdW and RPBE. The precursor's carbon has no sink in the model's main runs, so any that stays shuts the face, and limits the growth by assumption. A lack of deposition by the precursor alone, or a window's upper end, is therefore no sign that it's stable. In the other limit, if its carbon can also become graphite with no barrier, which may be too easy, the precursor alone first goes on depositing at 375 °C in rev-vdW-DF2. Only bare C atoms and chains become graphite, so any other fragments can jam the face, and delay that by over 100 K."}, {"member": "Rh(acac)3", "note": "No temperature can be given in rev-vdW-DF2, r²SCAN+rVV10, optB88-vdW and RPBE. The precursor's carbon has no sink in the model's main runs, so any that stays shuts the face, and limits the growth by assumption. A lack of deposition by the precursor alone, or a window's upper end, is therefore no sign that it's stable. In the other limit, if its carbon can also become graphite with no barrier, which may be too easy, the precursor alone first goes on depositing at 225 °C in rev-vdW-DF2. Only bare C atoms and chains become graphite, so any other fragments can jam the face, and delay that by over 100 K."}, {"member": "Rh(cod)Cp", "note": "No temperature can be given in rev-vdW-DF2, r²SCAN+rVV10, optB88-vdW and RPBE. The precursor's carbon has no sink in the model's main runs, so any that stays shuts the face, and limits the growth by assumption. A lack of deposition by the precursor alone, or a window's upper end, is therefore no sign that it's stable. In the other limit, if its carbon can also become graphite with no barrier, which may be too easy, the precursor alone first goes on depositing at 375 °C in rev-vdW-DF2. Only bare C atoms and chains become graphite, so any other fragments can jam the face, and delay that by over 100 K."}, {"member": "Rh(hfac)(CO)2", "note": "No temperature can be given in rev-vdW-DF2, r²SCAN+rVV10, optB88-vdW and RPBE. The precursor's carbon has no sink in the model's main runs, so any that stays shuts the face, and limits the growth by assumption. A lack of deposition by the precursor alone, or a window's upper end, is therefore no sign that it's stable. In the other limit, if its carbon can also become graphite with no barrier, which may be too easy, the precursor alone still stops up to 650 °C in rev-vdW-DF2. Other residues, or fragments that don't reach bare C, can still shut the face, so that is no sign of stability either."}, {"member": "RhCl3", "note": "In rev-vdW-DF2, if it is as volatile as RhI3, RhCl3's dose is over 10,000 times its vapour pressure at 50 to 575 °C, so it would probably just condense there. The model doesn't let it, so any growth there may be false.", "rev-vdW-DF2": 523.0, "r²SCAN+rVV10": 573.0, "optB88-vdW": 523.0, "RPBE": 423.0}, {"member": "RhCp(CO)2", "note": "No temperature can be given in rev-vdW-DF2, r²SCAN+rVV10, optB88-vdW and RPBE. The precursor's carbon has no sink in the model's main runs, so any that stays shuts the face, and limits the growth by assumption. A lack of deposition by the precursor alone, or a window's upper end, is therefore no sign that it's stable. In the other limit, if its carbon can also become graphite with no barrier, which may be too easy, the precursor alone first goes on depositing at 400 °C in rev-vdW-DF2. Only bare C atoms and chains become graphite, so any other fragments can jam the face, and delay that by over 100 K."}, {"member": "RhF6", "note": "None up to 923 K in rev-vdW-DF2, r²SCAN+rVV10, optB88-vdW and RPBE. RhF4 or RhF5 leaves as fast as its vapour pressure in the model allows at 100 °C in rev-vdW-DF2; 150 °C in r²SCAN+rVV10; 150 °C in optB88-vdW. That rate is an upper bound, and the pressure can be several powers of ten off, so any etching, onset or end of growth there is unsure. Near or below the simulated amounts of F*, DFT's layers rebuild the face or react, so their saturation is unsure, and a real face may go on reacting."}, {"member": "RhH(CO)4", "note": "Perhaps lower in optB88-vdW and RPBE. The precursor's carbon has no sink in the model's main runs, so any that stays shuts the face, and limits the growth by assumption. A lack of deposition by the precursor alone, or a window's upper end, is therefore no sign that it's stable. In the other limit, if its carbon can also become graphite with no barrier, which may be too easy, the precursor alone first goes on depositing at 75 °C in rev-vdW-DF2. Only bare C atoms and chains become graphite, so any other fragments can jam the face, and delay that by over 100 K.", "rev-vdW-DF2": 348.0}, {"member": "RhH(PF3)4", "note": "None up to 923 K in RPBE. Perhaps lower in rev-vdW-DF2, r²SCAN+rVV10 and optB88-vdW."}, {"member": "[RhCl(CO)2]2", "note": "The precursor's carbon has no sink in the model's main runs, so any that stays shuts the face, and limits the growth by assumption. A lack of deposition by the precursor alone, or a window's upper end, is therefore no sign that it's stable. In the other limit, if its carbon can also become graphite with no barrier, which may be too easy, the precursor alone first goes on depositing at 250 °C in rev-vdW-DF2. Only bare C atoms and chains become graphite, so any other fragments can jam the face, and delay that by over 100 K. RhCl3 (which is assumed to be as volatile as RhI3) leaves as fast as its vapour pressure in the model allows at 475 to 650 °C in rev-vdW-DF2; 550 to 650 °C in r²SCAN+rVV10; 525 to 650 °C in optB88-vdW. That rate is an upper bound, and the pressure can be several powers of ten off, so any etching, onset or end of growth there is unsure.", "rev-vdW-DF2": 523.0, "r²SCAN+rVV10": 573.0, "optB88-vdW": 523.0, "RPBE": 423.0}, {"member": "[RhCl(PF3)2]2", "note": "RhCl3 (which is assumed to be as volatile as RhI3) leaves as fast as its vapour pressure in the model allows at 550 to 625 °C in r²SCAN+rVV10; 525 °C in optB88-vdW. That rate is an upper bound, and the pressure can be several powers of ten off, so any etching, onset or end of growth there is unsure.", "rev-vdW-DF2": 648.0, "r²SCAN+rVV10": 698.0, "optB88-vdW": 623.0, "RPBE": 548.0}]}, {"quantity": "the lowest temperature at which one dose of the precursor by itself leaves a C atom a nm² in broken ligands, in K", "methods_and_checks": ["Our own mean-field simulations of thermal ALD on one face of the film, every 25 °C from 50 to 650 °C, with rate constants from plane-wave DFT: rev-vdW-DF2's structures and vibrations, and each functional's single points. Doses are 10 Pa of the precursor for 2 s and 100 Pa of each co-reactant for 10 s. optB88-vdW is close kin to rev-vdW-DF2, and RPBE has no dispersion, which can give a molecule a false barrier to landing. The model has only the film's own surface and buries free carbon only where a quantity says so, so it can miss the decomposition that ends a real window. It assumes that by-products never return, so that an uphill cycle can run, that a dose of Si or B limits itself, and that just one layer of a compound film can react in a cycle, and mixes freely. It also assumes that H and a co-reactant's own species don't crowd the precursor's, though in DFT's layers they do. Many windows rest on that, so a note gives rev-vdW-DF2's value with shared crowding where it differs. Each cycle has its own list of steps, whose choice can change a carbon-bearing precursor's growth hundreds of times, and decide whether there is any. A full layer can jam, since a step's products need their whole size in it, which can give a false lack of growth. Growth can be very sensitive to those sizes: making one residue 7% smaller cut one cycle's a hundredfold, and giving fragments that differ only in H their own sizes, in place of one, moved some onsets by over 200 K, in several functionals alike. Growth counts as the film's where it's near its composition, the precursor doesn't go on depositing with its residues, and no one foreign solid stays favoured, with over one atom a nm² of its foreign elements on the face, through all the doses (in unlimited growth, the precursor's) of the last cycle, or of most of the last ones where they swing. One usually is after some dose, so a real film may be impure. Growth doesn't count as self-limited where a longer dose of the precursor, or of a co-reactant with Al or Zn, was found to raise the deposit steeply, to several layers. All four functionals put every checked deposition from a halide, a carbonyl or RuO4 too far uphill, by about half of its enthalpy's mean size, so a lack of growth, or etching, may be false even where they agree. This model missed our pass mark against published processes (70% of each outcome right, and temperatures within 50 K, better than guessing their median and 75% in order). So did an earlier version, whose cases guided its changes. It ran at its own doses, on flat faces, and is fitted to no case, but wasn't built blind to any. Growth counted, self-limited or not, at any temperature that the paper tried, unless one foreign solid stayed favoured. The figures are rev-vdW-DF2's. Its new cases are too few for a pass. Of 6 processes that grew the metal, it grew it in 3, but all of those are just old cases with one more dose. In 6 that grew an oxide or a nitride, it grew no metal, but nothing else either. For 7 precursors, its temperatures of decomposition were a mean 219 K from the published ones (42% of the absolute temperature; +162 K with its sign), or 120 K (23%; +40 K) if their carbon can become graphite, against 85 K for guessing their median. Many of the published ones are only upper bounds, and one is disputed. On the old cases, which are no test of the changes, it grew the metal in 19 of the 24 that did (RPBE in 4, and rev-vdW-DF2 in 2 if every adsorbate crowds every other), and wrongly in 3 of the 11 that didn't. It was off by 78 K (16%; +58 K) in 18 lowest reported temperatures of growth, against 47 K for guessing, and by 267 K (50%; +255 K) in 8 of decomposition, or 126 K (24%; +37 K) with graphite, against 86 K. Temperatures outside 50 to 650 °C count as those ends, and without graphite 9 of the 15 precursors didn't decompose below 650 °C. Most of the processes that grew the metal burn the ligands of Ru, Rh or Ir, and none confirms the model's growth from a chloride, or of a silicide or an aluminide. The model also missed our pass mark on published processes for Co, Cu, Ni, Pt, W and four nitrides, with no silicide or aluminide among them. They were listed beforehand, but the model was then changed after runs on closely related cycles, and a few weren't calculated. In rev-vdW-DF2 it grew the metal in 13 of 15 that did (7 if every adsorbate crowds every other, and 4 in RPBE), though two of those were only a Cu precursor's own decomposition. The count stayed at 13 until more of nitrogen's steps were added, which made it 14, but that came after these results had been seen, so the gain is no test. It grew the metal in just 2 of 12 more that had been set aside as poorer tests. It grew a conducting nitride in 2 of 10 that did, and only from 450 °C. Of 28 that gave an oxide, another nitride or nothing, it wrongly grew the conductor in 11 (4 with that crowding), and nothing in 14. With O₂ or O₃ as the only co-reactant, all 12 processes of Co, Cu, Ni and W really gave oxides, but it gave the metal in 7. It was off by a mean 122 K (23% of the absolute temperature; +89 K with its sign) in 11 lowest reported temperatures of growth, most of all on the nitrides, against 79 K for guessing their median. In 11 temperatures of decomposition, many only bounds and none on Cu or Ni, it was off by 264 K (51%; +264 K), or 135 K (26%; +84 K) with graphite, against 66 K. Those figures count as 650 °C the 2 that didn't grow below that, and the 7 that didn't decompose (1 with graphite)."], "members": [{"member": "Rh(C2H4)2(acac)", "note": "None up to 923 K in RPBE. Perhaps lower in rev-vdW-DF2, r²SCAN+rVV10 and optB88-vdW. The precursor's carbon has no sink in the model's main runs, so any that stays shuts the face, and limits the growth by assumption. A lack of deposition by the precursor alone, or a window's upper end, is therefore no sign that it's stable. In the other limit, if its carbon can also become graphite with no barrier, which may be too easy, the precursor alone first goes on depositing at 150 °C in rev-vdW-DF2. Only bare C atoms and chains become graphite, so any other fragments can jam the face, and delay that by over 100 K."}, {"member": "Rh(C2H4)2Cp", "note": "None up to 923 K in RPBE. Perhaps lower in rev-vdW-DF2, r²SCAN+rVV10 and optB88-vdW. The precursor's carbon has no sink in the model's main runs, so any that stays shuts the face, and limits the growth by assumption. A lack of deposition by the precursor alone, or a window's upper end, is therefore no sign that it's stable. In the other limit, if its carbon can also become graphite with no barrier, which may be too easy, the precursor alone first goes on depositing at 350 °C in rev-vdW-DF2. Only bare C atoms and chains become graphite, so any other fragments can jam the face, and delay that by over 100 K."}, {"member": "Rh(CH2CHCH2)(CO)2", "note": "Perhaps lower in rev-vdW-DF2, r²SCAN+rVV10, optB88-vdW and RPBE. The precursor's carbon has no sink in the model's main runs, so any that stays shuts the face, and limits the growth by assumption. A lack of deposition by the precursor alone, or a window's upper end, is therefore no sign that it's stable. In the other limit, if its carbon can also become graphite with no barrier, which may be too easy, the precursor alone first goes on depositing at 200 °C in rev-vdW-DF2. Only bare C atoms and chains become graphite, so any other fragments can jam the face, and delay that by over 100 K."}, {"member": "Rh(CH2CHCH2)3", "note": "Perhaps lower in rev-vdW-DF2, r²SCAN+rVV10, optB88-vdW and RPBE. As the precursor lands, a ligand already lets go of much of its hold on the metal, so its binding includes that, and its first barriers aren't those of the whole molecule. Whether a search finds such a form is partly chance, and can make similar precursors' binding differ by over 2 eV. The precursor's carbon has no sink in the model's main runs, so any that stays shuts the face, and limits the growth by assumption. A lack of deposition by the precursor alone, or a window's upper end, is therefore no sign that it's stable. In the other limit, if its carbon can also become graphite with no barrier, which may be too easy, the precursor alone first goes on depositing at 175 °C in rev-vdW-DF2. Only bare C atoms and chains become graphite, so any other fragments can jam the face, and delay that by over 100 K."}, {"member": "Rh(CH2CHCHCH2)Cp", "note": "Perhaps lower in rev-vdW-DF2, r²SCAN+rVV10, optB88-vdW and RPBE. As the precursor lands, a ligand already lets go of much of its hold on the metal, so its binding includes that, and its first barriers aren't those of the whole molecule. Whether a search finds such a form is partly chance, and can make similar precursors' binding differ by over 2 eV. The precursor's carbon has no sink in the model's main runs, so any that stays shuts the face, and limits the growth by assumption. A lack of deposition by the precursor alone, or a window's upper end, is therefore no sign that it's stable. In the other limit, if its carbon can also become graphite with no barrier, which may be too easy, the precursor alone first goes on depositing at 450 °C in rev-vdW-DF2. Only bare C atoms and chains become graphite, so any other fragments can jam the face, and delay that by over 100 K."}, {"member": "Rh(EtCp)(CO)2", "note": "Perhaps lower in rev-vdW-DF2, r²SCAN+rVV10, optB88-vdW and RPBE. The precursor's carbon has no sink in the model's main runs, so any that stays shuts the face, and limits the growth by assumption. A lack of deposition by the precursor alone, or a window's upper end, is therefore no sign that it's stable. In the other limit, if its carbon can also become graphite with no barrier, which may be too easy, the precursor alone first goes on depositing at 325 °C in rev-vdW-DF2. Only bare C atoms and chains become graphite, so any other fragments can jam the face, and delay that by over 100 K."}, {"member": "Rh(EtCp)(chd)", "note": "None up to 923 K in RPBE. Perhaps lower in rev-vdW-DF2, r²SCAN+rVV10 and optB88-vdW. The precursor's carbon has no sink in the model's main runs, so any that stays shuts the face, and limits the growth by assumption. A lack of deposition by the precursor alone, or a window's upper end, is therefore no sign that it's stable. In the other limit, if its carbon can also become graphite with no barrier, which may be too easy, the precursor alone first goes on depositing at 325 °C in rev-vdW-DF2. Only bare C atoms and chains become graphite, so any other fragments can jam the face, and delay that by over 100 K."}, {"member": "Rh(EtCp)(cod)", "note": "None up to 923 K in RPBE. Perhaps lower in rev-vdW-DF2, r²SCAN+rVV10 and optB88-vdW. The precursor's carbon has no sink in the model's main runs, so any that stays shuts the face, and limits the growth by assumption. A lack of deposition by the precursor alone, or a window's upper end, is therefore no sign that it's stable. In the other limit, if its carbon can also become graphite with no barrier, which may be too easy, the precursor alone first goes on depositing at 325 °C in rev-vdW-DF2. Only bare C atoms and chains become graphite, so any other fragments can jam the face, and delay that by over 100 K."}, {"member": "Rh(Me-amd)(CO)2", "note": "Perhaps lower in rev-vdW-DF2, r²SCAN+rVV10, optB88-vdW and RPBE. The precursor's carbon has no sink in the model's main runs, so any that stays shuts the face, and limits the growth by assumption. A lack of deposition by the precursor alone, or a window's upper end, is therefore no sign that it's stable. In the other limit, if its carbon can also become graphite with no barrier, which may be too easy, the precursor alone first goes on depositing at 275 °C in rev-vdW-DF2. Only bare C atoms and chains become graphite, so any other fragments can jam the face, and delay that by over 100 K."}, {"member": "Rh(MeCp)(chd)", "note": "None up to 923 K in RPBE. Perhaps lower in rev-vdW-DF2, r²SCAN+rVV10 and optB88-vdW. The precursor's carbon has no sink in the model's main runs, so any that stays shuts the face, and limits the growth by assumption. A lack of deposition by the precursor alone, or a window's upper end, is therefore no sign that it's stable. In the other limit, if its carbon can also become graphite with no barrier, which may be too easy, the precursor alone first goes on depositing at 375 °C in rev-vdW-DF2. Only bare C atoms and chains become graphite, so any other fragments can jam the face, and delay that by over 100 K."}, {"member": "Rh(acac)(CO)2", "note": "Perhaps lower in rev-vdW-DF2, r²SCAN+rVV10, optB88-vdW and RPBE. The precursor's carbon has no sink in the model's main runs, so any that stays shuts the face, and limits the growth by assumption. A lack of deposition by the precursor alone, or a window's upper end, is therefore no sign that it's stable. In the other limit, if its carbon can also become graphite with no barrier, which may be too easy, the precursor alone first goes on depositing at 150 °C in rev-vdW-DF2. Only bare C atoms and chains become graphite, so any other fragments can jam the face, and delay that by over 100 K."}, {"member": "Rh(acac)(cod)", "note": "None up to 923 K in RPBE. Perhaps lower in rev-vdW-DF2, r²SCAN+rVV10 and optB88-vdW. The precursor's carbon has no sink in the model's main runs, so any that stays shuts the face, and limits the growth by assumption. A lack of deposition by the precursor alone, or a window's upper end, is therefore no sign that it's stable. In the other limit, if its carbon can also become graphite with no barrier, which may be too easy, the precursor alone first goes on depositing at 375 °C in rev-vdW-DF2. Only bare C atoms and chains become graphite, so any other fragments can jam the face, and delay that by over 100 K."}, {"member": "Rh(acac)3", "note": "None up to 923 K in RPBE. Perhaps lower in rev-vdW-DF2, r²SCAN+rVV10 and optB88-vdW. The precursor's carbon has no sink in the model's main runs, so any that stays shuts the face, and limits the growth by assumption. A lack of deposition by the precursor alone, or a window's upper end, is therefore no sign that it's stable. In the other limit, if its carbon can also become graphite with no barrier, which may be too easy, the precursor alone first goes on depositing at 225 °C in rev-vdW-DF2. Only bare C atoms and chains become graphite, so any other fragments can jam the face, and delay that by over 100 K."}, {"member": "Rh(cod)Cp", "note": "None up to 923 K in RPBE. Perhaps lower in rev-vdW-DF2, r²SCAN+rVV10 and optB88-vdW. The precursor's carbon has no sink in the model's main runs, so any that stays shuts the face, and limits the growth by assumption. A lack of deposition by the precursor alone, or a window's upper end, is therefore no sign that it's stable. In the other limit, if its carbon can also become graphite with no barrier, which may be too easy, the precursor alone first goes on depositing at 375 °C in rev-vdW-DF2. Only bare C atoms and chains become graphite, so any other fragments can jam the face, and delay that by over 100 K."}, {"member": "Rh(hfac)(CO)2", "note": "Perhaps lower in rev-vdW-DF2 and optB88-vdW. The precursor's carbon has no sink in the model's main runs, so any that stays shuts the face, and limits the growth by assumption. A lack of deposition by the precursor alone, or a window's upper end, is therefore no sign that it's stable. In the other limit, if its carbon can also become graphite with no barrier, which may be too easy, the precursor alone still stops up to 650 °C in rev-vdW-DF2. Other residues, or fragments that don't reach bare C, can still shut the face, so that is no sign of stability either.", "r²SCAN+rVV10": 348.0, "RPBE": 498.0}, {"member": "RhCp(CO)2", "note": "The precursor's carbon has no sink in the model's main runs, so any that stays shuts the face, and limits the growth by assumption. A lack of deposition by the precursor alone, or a window's upper end, is therefore no sign that it's stable. In the other limit, if its carbon can also become graphite with no barrier, which may be too easy, the precursor alone first goes on depositing at 400 °C in rev-vdW-DF2. Only bare C atoms and chains become graphite, so any other fragments can jam the face, and delay that by over 100 K.", "rev-vdW-DF2": 348.0, "r²SCAN+rVV10": 348.0}, {"member": "RhH(CO)4", "note": "None up to 923 K in rev-vdW-DF2, r²SCAN+rVV10, optB88-vdW and RPBE. The precursor's carbon has no sink in the model's main runs, so any that stays shuts the face, and limits the growth by assumption. A lack of deposition by the precursor alone, or a window's upper end, is therefore no sign that it's stable. In the other limit, if its carbon can also become graphite with no barrier, which may be too easy, the precursor alone first goes on depositing at 75 °C in rev-vdW-DF2. Only bare C atoms and chains become graphite, so any other fragments can jam the face, and delay that by over 100 K."}, {"member": "[RhCl(CO)2]2", "note": "None up to 923 K in rev-vdW-DF2, r²SCAN+rVV10, optB88-vdW and RPBE. The precursor's carbon has no sink in the model's main runs, so any that stays shuts the face, and limits the growth by assumption. A lack of deposition by the precursor alone, or a window's upper end, is therefore no sign that it's stable. In the other limit, if its carbon can also become graphite with no barrier, which may be too easy, the precursor alone first goes on depositing at 250 °C in rev-vdW-DF2. Only bare C atoms and chains become graphite, so any other fragments can jam the face, and delay that by over 100 K. RhCl3 (which is assumed to be as volatile as RhI3) leaves as fast as its vapour pressure in the model allows at 475 to 650 °C in rev-vdW-DF2; 550 to 650 °C in r²SCAN+rVV10; 525 to 650 °C in optB88-vdW. That rate is an upper bound, and the pressure can be several powers of ten off, so any etching, onset or end of growth there is unsure."}]}, {"quantity": "the lowest temperature at which the precursor by itself goes on depositing if its carbon can also become graphite with no barrier, in K", "methods_and_checks": ["Our own mean-field simulations of thermal ALD on one face of the film, every 25 °C from 50 to 650 °C, with rate constants from plane-wave DFT: rev-vdW-DF2's structures and vibrations, and each functional's single points. Doses are 10 Pa of the precursor for 2 s and 100 Pa of each co-reactant for 10 s. optB88-vdW is close kin to rev-vdW-DF2, and RPBE has no dispersion, which can give a molecule a false barrier to landing. The model has only the film's own surface and buries free carbon only where a quantity says so, so it can miss the decomposition that ends a real window. It assumes that by-products never return, so that an uphill cycle can run, that a dose of Si or B limits itself, and that just one layer of a compound film can react in a cycle, and mixes freely. It also assumes that H and a co-reactant's own species don't crowd the precursor's, though in DFT's layers they do. Many windows rest on that, so a note gives rev-vdW-DF2's value with shared crowding where it differs. Each cycle has its own list of steps, whose choice can change a carbon-bearing precursor's growth hundreds of times, and decide whether there is any. A full layer can jam, since a step's products need their whole size in it, which can give a false lack of growth. Growth can be very sensitive to those sizes: making one residue 7% smaller cut one cycle's a hundredfold, and giving fragments that differ only in H their own sizes, in place of one, moved some onsets by over 200 K, in several functionals alike. Growth counts as the film's where it's near its composition, the precursor doesn't go on depositing with its residues, and no one foreign solid stays favoured, with over one atom a nm² of its foreign elements on the face, through all the doses (in unlimited growth, the precursor's) of the last cycle, or of most of the last ones where they swing. One usually is after some dose, so a real film may be impure. Growth doesn't count as self-limited where a longer dose of the precursor, or of a co-reactant with Al or Zn, was found to raise the deposit steeply, to several layers. All four functionals put every checked deposition from a halide, a carbonyl or RuO4 too far uphill, by about half of its enthalpy's mean size, so a lack of growth, or etching, may be false even where they agree. This model missed our pass mark against published processes (70% of each outcome right, and temperatures within 50 K, better than guessing their median and 75% in order). So did an earlier version, whose cases guided its changes. It ran at its own doses, on flat faces, and is fitted to no case, but wasn't built blind to any. Growth counted, self-limited or not, at any temperature that the paper tried, unless one foreign solid stayed favoured. The figures are rev-vdW-DF2's. Its new cases are too few for a pass. Of 6 processes that grew the metal, it grew it in 3, but all of those are just old cases with one more dose. In 6 that grew an oxide or a nitride, it grew no metal, but nothing else either. For 7 precursors, its temperatures of decomposition were a mean 219 K from the published ones (42% of the absolute temperature; +162 K with its sign), or 120 K (23%; +40 K) if their carbon can become graphite, against 85 K for guessing their median. Many of the published ones are only upper bounds, and one is disputed. On the old cases, which are no test of the changes, it grew the metal in 19 of the 24 that did (RPBE in 4, and rev-vdW-DF2 in 2 if every adsorbate crowds every other), and wrongly in 3 of the 11 that didn't. It was off by 78 K (16%; +58 K) in 18 lowest reported temperatures of growth, against 47 K for guessing, and by 267 K (50%; +255 K) in 8 of decomposition, or 126 K (24%; +37 K) with graphite, against 86 K. Temperatures outside 50 to 650 °C count as those ends, and without graphite 9 of the 15 precursors didn't decompose below 650 °C. Most of the processes that grew the metal burn the ligands of Ru, Rh or Ir, and none confirms the model's growth from a chloride, or of a silicide or an aluminide. The model also missed our pass mark on published processes for Co, Cu, Ni, Pt, W and four nitrides, with no silicide or aluminide among them. They were listed beforehand, but the model was then changed after runs on closely related cycles, and a few weren't calculated. In rev-vdW-DF2 it grew the metal in 13 of 15 that did (7 if every adsorbate crowds every other, and 4 in RPBE), though two of those were only a Cu precursor's own decomposition. The count stayed at 13 until more of nitrogen's steps were added, which made it 14, but that came after these results had been seen, so the gain is no test. It grew the metal in just 2 of 12 more that had been set aside as poorer tests. It grew a conducting nitride in 2 of 10 that did, and only from 450 °C. Of 28 that gave an oxide, another nitride or nothing, it wrongly grew the conductor in 11 (4 with that crowding), and nothing in 14. With O₂ or O₃ as the only co-reactant, all 12 processes of Co, Cu, Ni and W really gave oxides, but it gave the metal in 7. It was off by a mean 122 K (23% of the absolute temperature; +89 K with its sign) in 11 lowest reported temperatures of growth, most of all on the nitrides, against 79 K for guessing their median. In 11 temperatures of decomposition, many only bounds and none on Cu or Ni, it was off by 264 K (51%; +264 K), or 135 K (26%; +84 K) with graphite, against 66 K. Those figures count as 650 °C the 2 that didn't grow below that, and the 7 that didn't decompose (1 with graphite)."], "members": [{"member": "Rh(C2H4)2(acac)", "note": "No temperature can be given in RPBE. The precursor's carbon has no sink in the model's main runs, so any that stays shuts the face, and limits the growth by assumption. A lack of deposition by the precursor alone, or a window's upper end, is therefore no sign that it's stable. In the other limit, if its carbon can also become graphite with no barrier, which may be too easy, the precursor alone first goes on depositing at 150 °C in rev-vdW-DF2. Only bare C atoms and chains become graphite, so any other fragments can jam the face, and delay that by over 100 K.", "rev-vdW-DF2": 423.0, "r²SCAN+rVV10": 448.0, "optB88-vdW": 423.0}, {"member": "Rh(C2H4)2Cp", "note": "No temperature can be given in RPBE. The precursor's carbon has no sink in the model's main runs, so any that stays shuts the face, and limits the growth by assumption. A lack of deposition by the precursor alone, or a window's upper end, is therefore no sign that it's stable. In the other limit, if its carbon can also become graphite with no barrier, which may be too easy, the precursor alone first goes on depositing at 350 °C in rev-vdW-DF2. Only bare C atoms and chains become graphite, so any other fragments can jam the face, and delay that by over 100 K.", "rev-vdW-DF2": 623.0, "r²SCAN+rVV10": 648.0, "optB88-vdW": 648.0}, {"member": "Rh(CH2CHCH2)(CO)2", "note": "The precursor's carbon has no sink in the model's main runs, so any that stays shuts the face, and limits the growth by assumption. A lack of deposition by the precursor alone, or a window's upper end, is therefore no sign that it's stable. In the other limit, if its carbon can also become graphite with no barrier, which may be too easy, the precursor alone first goes on depositing at 200 °C in rev-vdW-DF2. Only bare C atoms and chains become graphite, so any other fragments can jam the face, and delay that by over 100 K.", "rev-vdW-DF2": 473.0, "r²SCAN+rVV10": 498.0, "optB88-vdW": 448.0, "RPBE": 448.0}, {"member": "Rh(CH2CHCH2)3", "note": "As the precursor lands, a ligand already lets go of much of its hold on the metal, so its binding includes that, and its first barriers aren't those of the whole molecule. Whether a search finds such a form is partly chance, and can make similar precursors' binding differ by over 2 eV. The precursor's carbon has no sink in the model's main runs, so any that stays shuts the face, and limits the growth by assumption. A lack of deposition by the precursor alone, or a window's upper end, is therefore no sign that it's stable. In the other limit, if its carbon can also become graphite with no barrier, which may be too easy, the precursor alone first goes on depositing at 175 °C in rev-vdW-DF2. Only bare C atoms and chains become graphite, so any other fragments can jam the face, and delay that by over 100 K.", "rev-vdW-DF2": 448.0, "r²SCAN+rVV10": 473.0, "optB88-vdW": 448.0, "RPBE": 423.0}, {"member": "Rh(CH2CHCHCH2)Cp", "note": "As the precursor lands, a ligand already lets go of much of its hold on the metal, so its binding includes that, and its first barriers aren't those of the whole molecule. Whether a search finds such a form is partly chance, and can make similar precursors' binding differ by over 2 eV. The precursor's carbon has no sink in the model's main runs, so any that stays shuts the face, and limits the growth by assumption. A lack of deposition by the precursor alone, or a window's upper end, is therefore no sign that it's stable. In the other limit, if its carbon can also become graphite with no barrier, which may be too easy, the precursor alone first goes on depositing at 450 °C in rev-vdW-DF2. Only bare C atoms and chains become graphite, so any other fragments can jam the face, and delay that by over 100 K.", "rev-vdW-DF2": 723.0, "r²SCAN+rVV10": 773.0, "optB88-vdW": 723.0, "RPBE": 648.0}, {"member": "Rh(EtCp)(CO)2", "note": "With shared crowding, 498 K. The precursor's carbon has no sink in the model's main runs, so any that stays shuts the face, and limits the growth by assumption. A lack of deposition by the precursor alone, or a window's upper end, is therefore no sign that it's stable. In the other limit, if its carbon can also become graphite with no barrier, which may be too easy, the precursor alone first goes on depositing at 325 °C in rev-vdW-DF2. Only bare C atoms and chains become graphite, so any other fragments can jam the face, and delay that by over 100 K.", "rev-vdW-DF2": 598.0, "r²SCAN+rVV10": 648.0, "optB88-vdW": 498.0, "RPBE": 348.0}, {"member": "Rh(EtCp)(chd)", "note": "No temperature can be given in RPBE. The precursor's carbon has no sink in the model's main runs, so any that stays shuts the face, and limits the growth by assumption. A lack of deposition by the precursor alone, or a window's upper end, is therefore no sign that it's stable. In the other limit, if its carbon can also become graphite with no barrier, which may be too easy, the precursor alone first goes on depositing at 325 °C in rev-vdW-DF2. Only bare C atoms and chains become graphite, so any other fragments can jam the face, and delay that by over 100 K.", "rev-vdW-DF2": 598.0, "r²SCAN+rVV10": 623.0, "optB88-vdW": 598.0}, {"member": "Rh(EtCp)(cod)", "note": "No temperature can be given in RPBE. The precursor's carbon has no sink in the model's main runs, so any that stays shuts the face, and limits the growth by assumption. A lack of deposition by the precursor alone, or a window's upper end, is therefore no sign that it's stable. In the other limit, if its carbon can also become graphite with no barrier, which may be too easy, the precursor alone first goes on depositing at 325 °C in rev-vdW-DF2. Only bare C atoms and chains become graphite, so any other fragments can jam the face, and delay that by over 100 K.", "rev-vdW-DF2": 598.0, "r²SCAN+rVV10": 623.0, "optB88-vdW": 623.0}, {"member": "Rh(Me-amd)(CO)2", "note": "The precursor's carbon has no sink in the model's main runs, so any that stays shuts the face, and limits the growth by assumption. A lack of deposition by the precursor alone, or a window's upper end, is therefore no sign that it's stable. In the other limit, if its carbon can also become graphite with no barrier, which may be too easy, the precursor alone first goes on depositing at 275 °C in rev-vdW-DF2. Only bare C atoms and chains become graphite, so any other fragments can jam the face, and delay that by over 100 K.", "rev-vdW-DF2": 548.0, "r²SCAN+rVV10": 573.0, "optB88-vdW": 548.0}, {"member": "Rh(MeCp)(chd)", "note": "No temperature can be given in RPBE. The precursor's carbon has no sink in the model's main runs, so any that stays shuts the face, and limits the growth by assumption. A lack of deposition by the precursor alone, or a window's upper end, is therefore no sign that it's stable. In the other limit, if its carbon can also become graphite with no barrier, which may be too easy, the precursor alone first goes on depositing at 375 °C in rev-vdW-DF2. Only bare C atoms and chains become graphite, so any other fragments can jam the face, and delay that by over 100 K.", "rev-vdW-DF2": 648.0, "r²SCAN+rVV10": 673.0, "optB88-vdW": 648.0}, {"member": "Rh(acac)(CO)2", "note": "The precursor's carbon has no sink in the model's main runs, so any that stays shuts the face, and limits the growth by assumption. A lack of deposition by the precursor alone, or a window's upper end, is therefore no sign that it's stable. In the other limit, if its carbon can also become graphite with no barrier, which may be too easy, the precursor alone first goes on depositing at 150 °C in rev-vdW-DF2. Only bare C atoms and chains become graphite, so any other fragments can jam the face, and delay that by over 100 K.", "rev-vdW-DF2": 423.0, "r²SCAN+rVV10": 448.0, "optB88-vdW": 423.0, "RPBE": 423.0}, {"member": "Rh(acac)(cod)", "note": "No temperature can be given in RPBE. The precursor's carbon has no sink in the model's main runs, so any that stays shuts the face, and limits the growth by assumption. A lack of deposition by the precursor alone, or a window's upper end, is therefore no sign that it's stable. In the other limit, if its carbon can also become graphite with no barrier, which may be too easy, the precursor alone first goes on depositing at 375 °C in rev-vdW-DF2. Only bare C atoms and chains become graphite, so any other fragments can jam the face, and delay that by over 100 K.", "rev-vdW-DF2": 648.0, "r²SCAN+rVV10": 673.0, "optB88-vdW": 723.0}, {"member": "Rh(acac)3", "note": "No temperature can be given in RPBE. The precursor's carbon has no sink in the model's main runs, so any that stays shuts the face, and limits the growth by assumption. A lack of deposition by the precursor alone, or a window's upper end, is therefore no sign that it's stable. In the other limit, if its carbon can also become graphite with no barrier, which may be too easy, the precursor alone first goes on depositing at 225 °C in rev-vdW-DF2. Only bare C atoms and chains become graphite, so any other fragments can jam the face, and delay that by over 100 K.", "rev-vdW-DF2": 498.0, "r²SCAN+rVV10": 498.0, "optB88-vdW": 473.0}, {"member": "Rh(cod)Cp", "note": "No temperature can be given in RPBE. The precursor's carbon has no sink in the model's main runs, so any that stays shuts the face, and limits the growth by assumption. A lack of deposition by the precursor alone, or a window's upper end, is therefore no sign that it's stable. In the other limit, if its carbon can also become graphite with no barrier, which may be too easy, the precursor alone first goes on depositing at 375 °C in rev-vdW-DF2. Only bare C atoms and chains become graphite, so any other fragments can jam the face, and delay that by over 100 K.", "rev-vdW-DF2": 648.0, "r²SCAN+rVV10": 673.0, "optB88-vdW": 673.0}, {"member": "Rh(hfac)(CO)2", "note": "No temperature can be given in rev-vdW-DF2, r²SCAN+rVV10, optB88-vdW and RPBE. The precursor's carbon has no sink in the model's main runs, so any that stays shuts the face, and limits the growth by assumption. A lack of deposition by the precursor alone, or a window's upper end, is therefore no sign that it's stable. In the other limit, if its carbon can also become graphite with no barrier, which may be too easy, the precursor alone still stops up to 650 °C in rev-vdW-DF2. Other residues, or fragments that don't reach bare C, can still shut the face, so that is no sign of stability either."}, {"member": "RhCp(CO)2", "note": "The precursor's carbon has no sink in the model's main runs, so any that stays shuts the face, and limits the growth by assumption. A lack of deposition by the precursor alone, or a window's upper end, is therefore no sign that it's stable. In the other limit, if its carbon can also become graphite with no barrier, which may be too easy, the precursor alone first goes on depositing at 400 °C in rev-vdW-DF2. Only bare C atoms and chains become graphite, so any other fragments can jam the face, and delay that by over 100 K.", "rev-vdW-DF2": 673.0, "r²SCAN+rVV10": 673.0, "optB88-vdW": 673.0, "RPBE": 598.0}, {"member": "RhH(CO)4", "note": "Perhaps lower in optB88-vdW and RPBE. The precursor's carbon has no sink in the model's main runs, so any that stays shuts the face, and limits the growth by assumption. A lack of deposition by the precursor alone, or a window's upper end, is therefore no sign that it's stable. In the other limit, if its carbon can also become graphite with no barrier, which may be too easy, the precursor alone first goes on depositing at 75 °C in rev-vdW-DF2. Only bare C atoms and chains become graphite, so any other fragments can jam the face, and delay that by over 100 K.", "rev-vdW-DF2": 348.0}, {"member": "[RhCl(CO)2]2", "note": "The precursor's carbon has no sink in the model's main runs, so any that stays shuts the face, and limits the growth by assumption. A lack of deposition by the precursor alone, or a window's upper end, is therefore no sign that it's stable. In the other limit, if its carbon can also become graphite with no barrier, which may be too easy, the precursor alone first goes on depositing at 250 °C in rev-vdW-DF2. Only bare C atoms and chains become graphite, so any other fragments can jam the face, and delay that by over 100 K. RhCl3 (which is assumed to be as volatile as RhI3) leaves as fast as its vapour pressure in the model allows at 475 to 650 °C in rev-vdW-DF2; 550 to 650 °C in r²SCAN+rVV10; 525 to 650 °C in optB88-vdW. That rate is an upper bound, and the pressure can be several powers of ten off, so any etching, onset or end of growth there is unsure.", "rev-vdW-DF2": 523.0, "r²SCAN+rVV10": 573.0, "optB88-vdW": 523.0, "RPBE": 423.0}]}, {"quantity": "the width of the film's window of self-limited growth up to 400 °C, in K (25 for each temperature in it)", "methods_and_checks": ["Our own mean-field simulations of thermal ALD on one face of the film, every 25 °C from 50 to 650 °C, with rate constants from plane-wave DFT: rev-vdW-DF2's structures and vibrations, and each functional's single points. Doses are 10 Pa of the precursor for 2 s and 100 Pa of each co-reactant for 10 s. optB88-vdW is close kin to rev-vdW-DF2, and RPBE has no dispersion, which can give a molecule a false barrier to landing. The model has only the film's own surface and buries free carbon only where a quantity says so, so it can miss the decomposition that ends a real window. It assumes that by-products never return, so that an uphill cycle can run, that a dose of Si or B limits itself, and that just one layer of a compound film can react in a cycle, and mixes freely. It also assumes that H and a co-reactant's own species don't crowd the precursor's, though in DFT's layers they do. Many windows rest on that, so a note gives rev-vdW-DF2's value with shared crowding where it differs. Each cycle has its own list of steps, whose choice can change a carbon-bearing precursor's growth hundreds of times, and decide whether there is any. A full layer can jam, since a step's products need their whole size in it, which can give a false lack of growth. Growth can be very sensitive to those sizes: making one residue 7% smaller cut one cycle's a hundredfold, and giving fragments that differ only in H their own sizes, in place of one, moved some onsets by over 200 K, in several functionals alike. Growth counts as the film's where it's near its composition, the precursor doesn't go on depositing with its residues, and no one foreign solid stays favoured, with over one atom a nm² of its foreign elements on the face, through all the doses (in unlimited growth, the precursor's) of the last cycle, or of most of the last ones where they swing. One usually is after some dose, so a real film may be impure. Growth doesn't count as self-limited where a longer dose of the precursor, or of a co-reactant with Al or Zn, was found to raise the deposit steeply, to several layers. All four functionals put every checked deposition from a halide, a carbonyl or RuO4 too far uphill, by about half of its enthalpy's mean size, so a lack of growth, or etching, may be false even where they agree. This model missed our pass mark against published processes (70% of each outcome right, and temperatures within 50 K, better than guessing their median and 75% in order). So did an earlier version, whose cases guided its changes. It ran at its own doses, on flat faces, and is fitted to no case, but wasn't built blind to any. Growth counted, self-limited or not, at any temperature that the paper tried, unless one foreign solid stayed favoured. The figures are rev-vdW-DF2's. Its new cases are too few for a pass. Of 6 processes that grew the metal, it grew it in 3, but all of those are just old cases with one more dose. In 6 that grew an oxide or a nitride, it grew no metal, but nothing else either. For 7 precursors, its temperatures of decomposition were a mean 219 K from the published ones (42% of the absolute temperature; +162 K with its sign), or 120 K (23%; +40 K) if their carbon can become graphite, against 85 K for guessing their median. Many of the published ones are only upper bounds, and one is disputed. On the old cases, which are no test of the changes, it grew the metal in 19 of the 24 that did (RPBE in 4, and rev-vdW-DF2 in 2 if every adsorbate crowds every other), and wrongly in 3 of the 11 that didn't. It was off by 78 K (16%; +58 K) in 18 lowest reported temperatures of growth, against 47 K for guessing, and by 267 K (50%; +255 K) in 8 of decomposition, or 126 K (24%; +37 K) with graphite, against 86 K. Temperatures outside 50 to 650 °C count as those ends, and without graphite 9 of the 15 precursors didn't decompose below 650 °C. Most of the processes that grew the metal burn the ligands of Ru, Rh or Ir, and none confirms the model's growth from a chloride, or of a silicide or an aluminide. The model also missed our pass mark on published processes for Co, Cu, Ni, Pt, W and four nitrides, with no silicide or aluminide among them. They were listed beforehand, but the model was then changed after runs on closely related cycles, and a few weren't calculated. In rev-vdW-DF2 it grew the metal in 13 of 15 that did (7 if every adsorbate crowds every other, and 4 in RPBE), though two of those were only a Cu precursor's own decomposition. The count stayed at 13 until more of nitrogen's steps were added, which made it 14, but that came after these results had been seen, so the gain is no test. It grew the metal in just 2 of 12 more that had been set aside as poorer tests. It grew a conducting nitride in 2 of 10 that did, and only from 450 °C. Of 28 that gave an oxide, another nitride or nothing, it wrongly grew the conductor in 11 (4 with that crowding), and nothing in 14. With O₂ or O₃ as the only co-reactant, all 12 processes of Co, Cu, Ni and W really gave oxides, but it gave the metal in 7. It was off by a mean 122 K (23% of the absolute temperature; +89 K with its sign) in 11 lowest reported temperatures of growth, most of all on the nitrides, against 79 K for guessing their median. In 11 temperatures of decomposition, many only bounds and none on Cu or Ni, it was off by 264 K (51%; +264 K), or 135 K (26%; +84 K) with graphite, against 66 K. Those figures count as 650 °C the 2 that didn't grow below that, and the 7 that didn't decompose (1 with graphite)."], "members": [{"member": "Rh(C2H4)2(acac)", "note": "The precursor's carbon has no sink in the model's main runs, so any that stays shuts the face, and limits the growth by assumption. A lack of deposition by the precursor alone, or a window's upper end, is therefore no sign that it's stable. In the other limit, if its carbon can also become graphite with no barrier, which may be too easy, the precursor alone first goes on depositing at 150 °C in rev-vdW-DF2. Only bare C atoms and chains become graphite, so any other fragments can jam the face, and delay that by over 100 K.", "rev-vdW-DF2": 0.0, "r²SCAN+rVV10": 0.0, "optB88-vdW": 0.0, "RPBE": 0.0}, {"member": "Rh(C2H4)2Cp", "note": "The precursor's carbon has no sink in the model's main runs, so any that stays shuts the face, and limits the growth by assumption. A lack of deposition by the precursor alone, or a window's upper end, is therefore no sign that it's stable. In the other limit, if its carbon can also become graphite with no barrier, which may be too easy, the precursor alone first goes on depositing at 350 °C in rev-vdW-DF2. Only bare C atoms and chains become graphite, so any other fragments can jam the face, and delay that by over 100 K.", "rev-vdW-DF2": 0.0, "r²SCAN+rVV10": 0.0, "optB88-vdW": 0.0, "RPBE": 0.0}, {"member": "Rh(CH2CHCH2)(CO)2", "note": "The precursor's carbon has no sink in the model's main runs, so any that stays shuts the face, and limits the growth by assumption. A lack of deposition by the precursor alone, or a window's upper end, is therefore no sign that it's stable. In the other limit, if its carbon can also become graphite with no barrier, which may be too easy, the precursor alone first goes on depositing at 200 °C in rev-vdW-DF2. Only bare C atoms and chains become graphite, so any other fragments can jam the face, and delay that by over 100 K.", "rev-vdW-DF2": 0.0, "r²SCAN+rVV10": 0.0, "optB88-vdW": 0.0, "RPBE": 0.0}, {"member": "Rh(CH2CHCH2)3", "note": "As the precursor lands, a ligand already lets go of much of its hold on the metal, so its binding includes that, and its first barriers aren't those of the whole molecule. Whether a search finds such a form is partly chance, and can make similar precursors' binding differ by over 2 eV. The precursor's carbon has no sink in the model's main runs, so any that stays shuts the face, and limits the growth by assumption. A lack of deposition by the precursor alone, or a window's upper end, is therefore no sign that it's stable. In the other limit, if its carbon can also become graphite with no barrier, which may be too easy, the precursor alone first goes on depositing at 175 °C in rev-vdW-DF2. Only bare C atoms and chains become graphite, so any other fragments can jam the face, and delay that by over 100 K.", "rev-vdW-DF2": 0.0, "r²SCAN+rVV10": 0.0, "optB88-vdW": 0.0, "RPBE": 0.0}, {"member": "Rh(CH2CHCHCH2)Cp", "note": "As the precursor lands, a ligand already lets go of much of its hold on the metal, so its binding includes that, and its first barriers aren't those of the whole molecule. Whether a search finds such a form is partly chance, and can make similar precursors' binding differ by over 2 eV. The precursor's carbon has no sink in the model's main runs, so any that stays shuts the face, and limits the growth by assumption. A lack of deposition by the precursor alone, or a window's upper end, is therefore no sign that it's stable. In the other limit, if its carbon can also become graphite with no barrier, which may be too easy, the precursor alone first goes on depositing at 450 °C in rev-vdW-DF2. Only bare C atoms and chains become graphite, so any other fragments can jam the face, and delay that by over 100 K.", "rev-vdW-DF2": 0.0, "r²SCAN+rVV10": 0.0, "optB88-vdW": 0.0, "RPBE": 0.0}, {"member": "Rh(EtCp)(CO)2", "note": "The precursor's carbon has no sink in the model's main runs, so any that stays shuts the face, and limits the growth by assumption. A lack of deposition by the precursor alone, or a window's upper end, is therefore no sign that it's stable. In the other limit, if its carbon can also become graphite with no barrier, which may be too easy, the precursor alone first goes on depositing at 325 °C in rev-vdW-DF2. Only bare C atoms and chains become graphite, so any other fragments can jam the face, and delay that by over 100 K. Growth counts as self-limited at 125 °C in RPBE, though it's unlimited at a lower temperature. Only thresholds tell the two apart, so it may still rise in step with the dose.", "rev-vdW-DF2": 0.0, "r²SCAN+rVV10": 0.0, "optB88-vdW": 0.0, "RPBE": 0.0}, {"member": "Rh(EtCp)(chd)", "note": "The precursor's carbon has no sink in the model's main runs, so any that stays shuts the face, and limits the growth by assumption. A lack of deposition by the precursor alone, or a window's upper end, is therefore no sign that it's stable. In the other limit, if its carbon can also become graphite with no barrier, which may be too easy, the precursor alone first goes on depositing at 325 °C in rev-vdW-DF2. Only bare C atoms and chains become graphite, so any other fragments can jam the face, and delay that by over 100 K.", "rev-vdW-DF2": 0.0, "r²SCAN+rVV10": 0.0, "optB88-vdW": 0.0, "RPBE": 0.0}, {"member": "Rh(EtCp)(cod)", "note": "The precursor's carbon has no sink in the model's main runs, so any that stays shuts the face, and limits the growth by assumption. A lack of deposition by the precursor alone, or a window's upper end, is therefore no sign that it's stable. In the other limit, if its carbon can also become graphite with no barrier, which may be too easy, the precursor alone first goes on depositing at 325 °C in rev-vdW-DF2. Only bare C atoms and chains become graphite, so any other fragments can jam the face, and delay that by over 100 K.", "rev-vdW-DF2": 0.0, "r²SCAN+rVV10": 0.0, "optB88-vdW": 0.0, "RPBE": 0.0}, {"member": "Rh(Me-amd)(CO)2", "note": "The precursor's carbon has no sink in the model's main runs, so any that stays shuts the face, and limits the growth by assumption. A lack of deposition by the precursor alone, or a window's upper end, is therefore no sign that it's stable. In the other limit, if its carbon can also become graphite with no barrier, which may be too easy, the precursor alone first goes on depositing at 275 °C in rev-vdW-DF2. Only bare C atoms and chains become graphite, so any other fragments can jam the face, and delay that by over 100 K. Growth counts as self-limited at 150 to 375 °C in RPBE, though it's unlimited at a lower temperature. Only thresholds tell the two apart, so it may still rise in step with the dose.", "rev-vdW-DF2": 0.0, "r²SCAN+rVV10": 0.0, "optB88-vdW": 0.0, "RPBE": 0.0}, {"member": "Rh(MeCp)(chd)", "note": "The precursor's carbon has no sink in the model's main runs, so any that stays shuts the face, and limits the growth by assumption. A lack of deposition by the precursor alone, or a window's upper end, is therefore no sign that it's stable. In the other limit, if its carbon can also become graphite with no barrier, which may be too easy, the precursor alone first goes on depositing at 375 °C in rev-vdW-DF2. Only bare C atoms and chains become graphite, so any other fragments can jam the face, and delay that by over 100 K.", "rev-vdW-DF2": 0.0, "r²SCAN+rVV10": 0.0, "optB88-vdW": 0.0, "RPBE": 0.0}, {"member": "Rh(acac)(CO)2", "note": "The precursor's carbon has no sink in the model's main runs, so any that stays shuts the face, and limits the growth by assumption. A lack of deposition by the precursor alone, or a window's upper end, is therefore no sign that it's stable. In the other limit, if its carbon can also become graphite with no barrier, which may be too easy, the precursor alone first goes on depositing at 150 °C in rev-vdW-DF2. Only bare C atoms and chains become graphite, so any other fragments can jam the face, and delay that by over 100 K.", "rev-vdW-DF2": 0.0, "r²SCAN+rVV10": 0.0, "optB88-vdW": 0.0, "RPBE": 0.0}, {"member": "Rh(acac)(cod)", "note": "The precursor's carbon has no sink in the model's main runs, so any that stays shuts the face, and limits the growth by assumption. A lack of deposition by the precursor alone, or a window's upper end, is therefore no sign that it's stable. In the other limit, if its carbon can also become graphite with no barrier, which may be too easy, the precursor alone first goes on depositing at 375 °C in rev-vdW-DF2. Only bare C atoms and chains become graphite, so any other fragments can jam the face, and delay that by over 100 K.", "rev-vdW-DF2": 0.0, "r²SCAN+rVV10": 0.0, "optB88-vdW": 0.0, "RPBE": 0.0}, {"member": "Rh(acac)3", "note": "The precursor's carbon has no sink in the model's main runs, so any that stays shuts the face, and limits the growth by assumption. A lack of deposition by the precursor alone, or a window's upper end, is therefore no sign that it's stable. In the other limit, if its carbon can also become graphite with no barrier, which may be too easy, the precursor alone first goes on depositing at 225 °C in rev-vdW-DF2. Only bare C atoms and chains become graphite, so any other fragments can jam the face, and delay that by over 100 K.", "rev-vdW-DF2": 0.0, "r²SCAN+rVV10": 0.0, "optB88-vdW": 0.0, "RPBE": 0.0}, {"member": "Rh(cod)Cp", "note": "The precursor's carbon has no sink in the model's main runs, so any that stays shuts the face, and limits the growth by assumption. A lack of deposition by the precursor alone, or a window's upper end, is therefore no sign that it's stable. In the other limit, if its carbon can also become graphite with no barrier, which may be too easy, the precursor alone first goes on depositing at 375 °C in rev-vdW-DF2. Only bare C atoms and chains become graphite, so any other fragments can jam the face, and delay that by over 100 K.", "rev-vdW-DF2": 0.0, "r²SCAN+rVV10": 0.0, "optB88-vdW": 0.0, "RPBE": 0.0}, {"member": "Rh(hfac)(CO)2", "note": "The precursor's carbon has no sink in the model's main runs, so any that stays shuts the face, and limits the growth by assumption. A lack of deposition by the precursor alone, or a window's upper end, is therefore no sign that it's stable. In the other limit, if its carbon can also become graphite with no barrier, which may be too easy, the precursor alone still stops up to 650 °C in rev-vdW-DF2. Other residues, or fragments that don't reach bare C, can still shut the face, so that is no sign of stability either.", "rev-vdW-DF2": 0.0, "r²SCAN+rVV10": 0.0, "optB88-vdW": 0.0, "RPBE": 0.0}, {"member": "RhCl3", "note": "In rev-vdW-DF2, if it is as volatile as RhI3, RhCl3's dose is over 10,000 times its vapour pressure at 50 to 575 °C, so it would probably just condense there. The model doesn't let it, so any growth there may be false.", "rev-vdW-DF2": 0.0, "r²SCAN+rVV10": 0.0, "optB88-vdW": 0.0, "RPBE": 0.0}, {"member": "RhCp(CO)2", "note": "The precursor's carbon has no sink in the model's main runs, so any that stays shuts the face, and limits the growth by assumption. A lack of deposition by the precursor alone, or a window's upper end, is therefore no sign that it's stable. In the other limit, if its carbon can also become graphite with no barrier, which may be too easy, the precursor alone first goes on depositing at 400 °C in rev-vdW-DF2. Only bare C atoms and chains become graphite, so any other fragments can jam the face, and delay that by over 100 K.", "rev-vdW-DF2": 0.0, "r²SCAN+rVV10": 0.0, "optB88-vdW": 0.0, "RPBE": 0.0}, {"member": "RhF6", "note": "RhF4 or RhF5 leaves as fast as its vapour pressure in the model allows at 100 °C in rev-vdW-DF2; 150 °C in r²SCAN+rVV10; 150 °C in optB88-vdW. That rate is an upper bound, and the pressure can be several powers of ten off, so any etching, onset or end of growth there is unsure. Up to 400 °C the film is etched as RhF4 in only some functionals (325 to 375 °C in RPBE), so that may be their error. Up to 400 °C the film is etched as RhF5 in only some functionals (400 °C in RPBE), so that may be their error. Near or below the simulated amounts of F*, DFT's layers rebuild the face or react, so their saturation is unsure, and a real face may go on reacting.", "rev-vdW-DF2": 0.0, "r²SCAN+rVV10": 0.0, "optB88-vdW": 0.0, "RPBE": 0.0}, {"member": "RhH(CO)4", "note": "The precursor's carbon has no sink in the model's main runs, so any that stays shuts the face, and limits the growth by assumption. A lack of deposition by the precursor alone, or a window's upper end, is therefore no sign that it's stable. In the other limit, if its carbon can also become graphite with no barrier, which may be too easy, the precursor alone first goes on depositing at 75 °C in rev-vdW-DF2. Only bare C atoms and chains become graphite, so any other fragments can jam the face, and delay that by over 100 K.", "rev-vdW-DF2": 0.0, "r²SCAN+rVV10": 0.0, "optB88-vdW": 0.0, "RPBE": 0.0}, {"member": "RhH(PF3)4", "rev-vdW-DF2": 0.0, "r²SCAN+rVV10": 0.0, "optB88-vdW": 0.0, "RPBE": 0.0}, {"member": "[RhCl(CO)2]2", "note": "The precursor's carbon has no sink in the model's main runs, so any that stays shuts the face, and limits the growth by assumption. A lack of deposition by the precursor alone, or a window's upper end, is therefore no sign that it's stable. In the other limit, if its carbon can also become graphite with no barrier, which may be too easy, the precursor alone first goes on depositing at 250 °C in rev-vdW-DF2. Only bare C atoms and chains become graphite, so any other fragments can jam the face, and delay that by over 100 K. RhCl3 (which is assumed to be as volatile as RhI3) leaves as fast as its vapour pressure in the model allows at 475 to 650 °C in rev-vdW-DF2; 550 to 650 °C in r²SCAN+rVV10; 525 to 650 °C in optB88-vdW. That rate is an upper bound, and the pressure can be several powers of ten off, so any etching, onset or end of growth there is unsure. At 250 °C in rev-vdW-DF2; 300 to 325 °C in r²SCAN+rVV10; 250 to 275 °C in optB88-vdW the face grows under a layer of RhCl3*, whose volatility is assumed and whose size is rough, so that growth may be false.", "rev-vdW-DF2": 0.0, "r²SCAN+rVV10": 0.0, "optB88-vdW": 0.0, "RPBE": 0.0}, {"member": "[RhCl(PF3)2]2", "note": "RhCl3 (which is assumed to be as volatile as RhI3) leaves as fast as its vapour pressure in the model allows at 550 to 625 °C in r²SCAN+rVV10; 525 °C in optB88-vdW. That rate is an upper bound, and the pressure can be several powers of ten off, so any etching, onset or end of growth there is unsure. ", "rev-vdW-DF2": 0.0, "r²SCAN+rVV10": 0.0, "optB88-vdW": 0.0, "RPBE": 0.0}], "agreement": {"margin": 25.0, "all methods but RPBE": {"on_each_member's_sign": {"agree": 0, "disagree": 0, "too_close_to_tell": 22}, "on_each_pair's_order": {"agree": 0, "disagree": 0, "too_close_to_tell": 231}}, "all methods": {"on_each_member's_sign": {"agree": 0, "disagree": 0, "too_close_to_tell": 22}, "on_each_pair's_order": {"agree": 0, "disagree": 0, "too_close_to_tell": 231}}, "r²SCAN+rVV10 against rev-vdW-DF2": {"on_each_member's_sign": {"agree": 0, "disagree": 0, "too_close_to_tell": 22}, "on_each_pair's_order": {"agree": 0, "disagree": 0, "too_close_to_tell": 231}, "mean_difference": 0.0, "mean_absolute_difference_as_percent_of_the_mean_size": null, "mean_absolute_difference_in_changes_between_members_as_percent_of_their_mean_size": null}, "optB88-vdW against rev-vdW-DF2": {"on_each_member's_sign": {"agree": 0, "disagree": 0, "too_close_to_tell": 22}, "on_each_pair's_order": {"agree": 0, "disagree": 0, "too_close_to_tell": 231}, "mean_difference": 0.0, "mean_absolute_difference_as_percent_of_the_mean_size": null, "mean_absolute_difference_in_changes_between_members_as_percent_of_their_mean_size": null}, "RPBE against rev-vdW-DF2": {"on_each_member's_sign": {"agree": 0, "disagree": 0, "too_close_to_tell": 22}, "on_each_pair's_order": {"agree": 0, "disagree": 0, "too_close_to_tell": 231}, "mean_difference": 0.0, "mean_absolute_difference_as_percent_of_the_mean_size": null, "mean_absolute_difference_in_changes_between_members_as_percent_of_their_mean_size": null}}}]}